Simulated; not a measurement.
{"series": "The wires of Al3Ti (D022) along [001]", "what_changes": "the diameter, and with it the cross-section's shape and any surplus element", "about": "These values are gathered from the members' own records, and the series may have further members that aren't given here. A pair of members is compared in the methods that have both. The methods disagree on it if two put it in opposite orders, each by more than any stated margin, and it's otherwise too close to tell if one is within that margin. Signs are counted likewise. A percentage is null where the mean size is within the margin. Agreement between methods doesn't show that they're right.", "quantities": [{"quantity": "the ballistic conductance per area along [001], in 1/(fΩ m²)", "methods_and_checks": ["Plane-wave DFT in VASP, for perfect, free-standing cuts through the crystal, relaxed in r²SCAN in their shortest repeat, and scaled to each other method's lattice. Sizes are nominal. The ballistic conductance counts the open channels at 300 K, and isn't a resistivity. It hasn't been checked against measurements."], "members": [{"member": "0.43 nm, of Al6Ti2", "note": "An atom moved by 0.6 Å from the ideal cut, so this has partly rebuilt itself, and may no longer have the named faces or the crystal's packing. It has moments in r²SCAN, unlike the bulk in these runs. r²SCAN tends to overestimate a metal's moments, so they may be too large or spurious. In r²SCAN two starts ended in different states of the spins, and this is the lowest that we found.", "r²SCAN": 1.06, "PBEsol": 1.08, "RPBE": 1.04}, {"member": "0.61 nm, of Al12Ti4", "note": "An atom moved by 1.7 Å from the ideal cut, so this has partly rebuilt itself, and may no longer have the named faces or the crystal's packing. It has moments in r²SCAN, unlike the bulk in these runs. r²SCAN tends to overestimate a metal's moments, so they may be too large or spurious.", "r²SCAN": 0.266, "PBEsol": 0.516, "RPBE": 0.306}, {"member": "0.75 nm, of Al18Ti6", "note": "An atom moved by 1.7 Å from the ideal cut, so this has partly rebuilt itself, and may no longer have the named faces or the crystal's packing. It has moments in r²SCAN, unlike the bulk in these runs. r²SCAN tends to overestimate a metal's moments, so they may be too large or spurious. In r²SCAN it has a gap, so only thermal carriers conduct, and their number is very unsure, as these functionals usually underestimate gaps. The work function is then counted from within that gap. In RPBE the conductance changes by over half within 0.1 eV of the chemical potential, so a small error in the levels would move it much.", "r²SCAN": 0.0287, "PBEsol": 0.237, "RPBE": 0.172}, {"member": "1.06 nm, of Al36Ti12", "note": "An atom moved by 1.6 Å from the ideal cut, so this has partly rebuilt itself, and may no longer have the named faces or the crystal's packing. It has moments in r²SCAN, unlike the bulk in these runs. r²SCAN tends to overestimate a metal's moments, so they may be too large or spurious. The methods differ by over half on the largest moment, which is part of their spread. In r²SCAN two starts ended in different states of the spins. ", "r²SCAN": 0.238, "PBEsol": 0.349, "RPBE": 0.297}], "agreement": {"margin": 0.02, "all methods": {"on_each_member's_sign": {"agree": 4, "disagree": 0}, "on_each_pair's_order": {"agree": 5, "disagree": 0, "too_close_to_tell": 1}}, "PBEsol against r²SCAN": {"on_each_member's_sign": {"agree": 4, "disagree": 0}, "on_each_pair's_order": {"agree": 6, "disagree": 0}, "mean_difference": 0.147, "mean_absolute_difference_as_percent_of_the_mean_size": 37.0, "mean_absolute_difference_in_changes_between_members_as_percent_of_their_mean_size": 25.2}, "RPBE against r²SCAN": {"on_each_member's_sign": {"agree": 4, "disagree": 0}, "on_each_pair's_order": {"agree": 5, "disagree": 0, "too_close_to_tell": 1}, "mean_difference": 0.0556, "mean_absolute_difference_as_percent_of_the_mean_size": 16.5, "mean_absolute_difference_in_changes_between_members_as_percent_of_their_mean_size": 16.3}}}, {"quantity": "the excess energy over the bulk and any surplus element, for the nominal surface, in J/m²", "methods_and_checks": ["Plane-wave DFT in VASP, for perfect, free-standing cuts through the crystal, relaxed in r²SCAN in their shortest repeat, and scaled to each other method's lattice. Sizes are nominal. The ballistic conductance counts the open channels at 300 K, and isn't a resistivity. It hasn't been checked against measurements."], "members": [{"member": "0.43 nm, of Al6Ti2", "note": "An atom moved by 0.6 Å from the ideal cut, so this has partly rebuilt itself, and may no longer have the named faces or the crystal's packing. It has moments in r²SCAN, unlike the bulk in these runs. r²SCAN tends to overestimate a metal's moments, so they may be too large or spurious. In r²SCAN two starts ended in different states of the spins, and this is the lowest that we found.", "r²SCAN": 2.05, "PBEsol": 2.17, "RPBE": 1.78}, {"member": "0.61 nm, of Al12Ti4", "note": "An atom moved by 1.7 Å from the ideal cut, so this has partly rebuilt itself, and may no longer have the named faces or the crystal's packing. It has moments in r²SCAN, unlike the bulk in these runs. r²SCAN tends to overestimate a metal's moments, so they may be too large or spurious.", "r²SCAN": 1.9, "PBEsol": 2.0, "RPBE": 1.64}, {"member": "0.75 nm, of Al18Ti6", "note": "An atom moved by 1.7 Å from the ideal cut, so this has partly rebuilt itself, and may no longer have the named faces or the crystal's packing. It has moments in r²SCAN, unlike the bulk in these runs. r²SCAN tends to overestimate a metal's moments, so they may be too large or spurious. In r²SCAN it has a gap, so only thermal carriers conduct, and their number is very unsure, as these functionals usually underestimate gaps. The work function is then counted from within that gap. In RPBE the conductance changes by over half within 0.1 eV of the chemical potential, so a small error in the levels would move it much.", "r²SCAN": 1.94, "PBEsol": 2.05, "RPBE": 1.68}, {"member": "1.06 nm, of Al36Ti12", "note": "An atom moved by 1.6 Å from the ideal cut, so this has partly rebuilt itself, and may no longer have the named faces or the crystal's packing. It has moments in r²SCAN, unlike the bulk in these runs. r²SCAN tends to overestimate a metal's moments, so they may be too large or spurious. The methods differ by over half on the largest moment, which is part of their spread. In r²SCAN two starts ended in different states of the spins. ", "r²SCAN": 1.93, "PBEsol": 2.03, "RPBE": 1.67}], "agreement": {"margin": 0.03, "all methods": {"on_each_member's_sign": {"agree": 4, "disagree": 0}, "on_each_pair's_order": {"agree": 4, "disagree": 0, "too_close_to_tell": 2}}, "PBEsol against r²SCAN": {"on_each_member's_sign": {"agree": 4, "disagree": 0}, "on_each_pair's_order": {"agree": 4, "disagree": 0, "too_close_to_tell": 2}, "mean_difference": 0.107, "mean_absolute_difference_as_percent_of_the_mean_size": 5.5, "mean_absolute_difference_in_changes_between_members_as_percent_of_their_mean_size": 15.2}, "RPBE against r²SCAN": {"on_each_member's_sign": {"agree": 4, "disagree": 0}, "on_each_pair's_order": {"agree": 4, "disagree": 0, "too_close_to_tell": 2}, "mean_difference": -0.262, "mean_absolute_difference_as_percent_of_the_mean_size": 13.4, "mean_absolute_difference_in_changes_between_members_as_percent_of_their_mean_size": 6.5}}}]}